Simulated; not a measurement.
{"material": "amorphous La₆₅Si₃₅ oxide", "family": "silicate, aluminate and oxynitride glasses", "design": {"Al": 0, "Mg": 0, "Sr": 0, "La": 65, "Y": 0, "Sc": 0, "Ta": 0, "Ti": 0, "nitrogen": 0}, "nominal_atomic_percent": {"La": 24.3, "Si": 13.08, "O": 62.62}, "method": "One small cell of this glass, which a learned potential quenched from the melt. r²SCAN in the DFT code relaxed the atoms without spin, in a cell whose volume the potential had set, and HSE06 was run on the result. A gap lies between a cell's highest filled and lowest empty levels at Γ, so tail and defect states count. The formation energy is from the elements' crystals and O₂ and N₂ molecules, with no correction. The quench is many orders of magnitude faster than any real melt's, and the glass has no hydrogen or pores, so a deposited film may be denser or lighter. This composition may crystallise or unmix when it is really melted.", "check_against_measurements": "None of these values has been checked against measurements.", "atoms_in_the_cell": {"La": 20, "O": 52, "Si": 11}, "shows_crystalline_order": false, "formation_energy_ev_per_atom": -3.454, "r2scan_gap_ev": 4.039, "hse06_gap_ev": 5.084, "relaxation": {"converged": true, "steps": 6, "energy_change_ev": -0.169, "largest_force_left_ev_per_angstrom": 0.028}, "structure_from_the_learned_potential": {"cubic_cell_side_angstrom": 10.824, "positions_angstrom": {"La": [[5.349, 5.413, 2.11], [7.356, 9.132, 4.238], [1.666, 8.088, 7.155], [1.767, 10.404, 0.201], [10.502, 4.552, 7.969], [7.46, 5.788, 9.694], [5.305, 0.383, 0.909], [9.952, 4.167, 1.536], [5.38, 7.202, 6.736], [8.209, 4.731, 4.979], [9.335, 0.296, 1.727], [4.018, 7.504, 10.169], [10.8, 7.28, 10.698], [7.959, 10.04, 8.641], [2.958, 3.404, 10.797], [5.999, 2.73, 7.552], [0.841, 8.267, 3.324], [4.263, 0.249, 4.97], [1.337, 1.572, 6.722], [1.494, 4.782, 4.443]], "O": [[8.346, 5.488, 7.385], [7.438, 1.469, 0.597], [1.353, 6.948, 5.137], [8.557, 8.079, 10.392], [9.158, 2.9, 3.483], [3.011, 9.163, 3.956], [6.266, 3.926, 3.687], [5.487, 6.395, 8.877], [9.987, 0.047, 9.85], [5.236, 10.094, 2.981], [0.203, 6.201, 2.161], [0.741, 0.674, 2.281], [2.192, 1.671, 4.329], [9.77, 5.263, 10.184], [9.887, 9.552, 4.102], [3.848, 4.695, 4.101], [10.362, 4.429, 5.637], [5.275, 2.843, 0.409], [5.801, 0.352, 8.124], [6.44, 7.079, 0.769], [0.666, 10.076, 6.212], [8.371, 7.155, 5.412], [10.166, 2.351, 0.181], [3.971, 3.668, 8.488], [1.762, 8.329, 9.629], [8.752, 9.972, 6.439], [5.78, 4.794, 6.058], [5.615, 9.318, 5.674], [1.783, 4.906, 9.157], [0.114, 9.108, 1.246], [1.413, 1.517, 9.595], [1.977, 3.896, 6.758], [4.772, 2.491, 5.466], [1.417, 3.303, 2.314], [3.106, 1.386, 1.681], [3.684, 5.479, 0.598], [3.31, 0.364, 7.21], [7.762, 9.255, 1.836], [10.234, 7.269, 7.602], [3.219, 6.183, 7.36], [5.085, 7.487, 3.288], [7.455, 4.256, 0.996], [7.896, 0.62, 3.8], [7.212, 3.316, 9.435], [7.571, 7.892, 7.814], [10.208, 2.21, 8.201], [6.33, 9.426, 10.442], [3.56, 8.869, 1.388], [7.821, 2.519, 5.801], [10.038, 1.137, 5.265], [3.859, 10.789, 9.867], [4.153, 8.877, 8.071]], "Si": [[6.904, 2.95, 0.175], [1.857, 1.762, 2.725], [8.723, 7.078, 7.012], [4.31, 10.491, 8.323], [10.03, 10.32, 5.532], [7.284, 8.449, 0.527], [8.654, 1.806, 4.596], [4.205, 8.789, 2.903], [10.583, 1.569, 9.654], [2.851, 4.695, 7.91], [5.085, 3.947, 4.82]]}}, "structure_relaxed_by_dft": {"cubic_cell_side_angstrom": 10.824, "positions_angstrom": {"La": [[5.324, 5.447, 2.127], [7.358, 9.097, 4.217], [1.633, 8.075, 7.133], [1.803, 10.39, 0.214], [10.457, 4.479, 7.987], [7.471, 5.833, 9.721], [5.345, 0.435, 0.965], [9.96, 4.137, 1.501], [5.363, 7.194, 6.722], [8.231, 4.726, 4.961], [9.365, 0.266, 1.709], [4.045, 7.531, 10.172], [10.814, 7.283, 10.681], [7.94, 10.03, 8.56], [2.961, 3.439, 10.803], [5.99, 2.82, 7.552], [0.899, 8.256, 3.298], [4.319, 0.234, 5.023], [1.321, 1.555, 6.671], [1.497, 4.761, 4.46]], "O": [[8.35, 5.457, 7.381], [7.446, 1.545, 0.674], [1.263, 6.936, 5.138], [8.532, 8.083, 10.392], [9.122, 2.878, 3.457], [3.083, 9.093, 4.109], [6.283, 3.961, 3.667], [5.474, 6.384, 8.861], [9.923, 0.026, 9.848], [5.207, 10.094, 2.998], [0.176, 6.189, 2.161], [0.76, 0.686, 2.27], [2.188, 1.71, 4.321], [9.763, 5.266, 10.205], [9.894, 9.537, 4.036], [3.866, 4.718, 4.123], [10.371, 4.361, 5.639], [5.268, 2.904, 0.47], [5.786, 0.414, 8.096], [6.386, 7.139, 0.744], [0.652, 10.048, 6.17], [8.34, 7.132, 5.414], [10.215, 2.355, 0.1], [3.963, 3.725, 8.504], [1.784, 8.348, 9.62], [8.767, 9.925, 6.377], [5.819, 4.811, 6.04], [5.715, 9.373, 5.717], [1.751, 4.949, 9.166], [0.11, 9.116, 1.225], [1.407, 1.42, 9.526], [1.939, 3.884, 6.803], [4.818, 2.504, 5.445], [1.442, 3.308, 2.276], [3.144, 1.374, 1.708], [3.639, 5.494, 0.628], [3.282, 0.351, 7.245], [7.732, 9.292, 1.81], [10.216, 7.262, 7.609], [3.187, 6.183, 7.324], [5.181, 7.499, 3.385], [7.447, 4.337, 1.003], [7.843, 0.604, 3.807], [7.195, 3.328, 9.469], [7.569, 7.858, 7.818], [10.199, 2.119, 8.144], [6.33, 9.485, 10.415], [3.487, 8.727, 1.523], [7.834, 2.511, 5.806], [10.028, 1.108, 5.211], [3.907, 10.776, 9.9], [4.203, 8.893, 8.071]], "Si": [[6.893, 3.009, 0.218], [1.879, 1.775, 2.715], [8.716, 7.049, 7.003], [4.321, 10.509, 8.341], [10.034, 10.295, 5.465], [7.257, 8.492, 0.5], [8.625, 1.79, 4.579], [4.226, 8.753, 2.99], [10.589, 1.503, 9.601], [2.813, 4.717, 7.921], [5.118, 3.962, 4.805]]}}, "run_times": ["a learned potential's quench at 7 K/ps in LAMMPS, 4 melts to a run, 4 runs (396 to 404 atoms): 2,535 to 3,353 s each on 4 vCPUs (AMD EPYC, Intel Xeon).", "a learned potential's quench of 6 small cells in LAMMPS (83 atoms): 153 s on 4 vCPUs (AMD EPYC).", "r²SCAN relaxation, 6 runs (80 to 83 atoms): 34 to 58 s each on 16 vCPUs (AMD EPYC, Intel Xeon).", "r²SCAN single point, 6 runs (80 to 83 atoms): 6 to 9 s each on 16 vCPUs (AMD EPYC).", "HSE06 single point, 6 runs (80 to 83 atoms): 17 to 57 s each on 16 vCPUs (AMD EPYC, Intel Xeon)."]}